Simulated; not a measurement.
{"formula": "Sr6GeO8", "space_group": "Fm-3m", "property": "effective masses", "method": {"name": "r²SCAN without spin–orbit coupling or phonons, as the bare bands' conductivity masses, averaged over each edge's carriers at 300 K", "program": "The DFT code and BoltzTraP2 26.3.1", "known_error": "In our tests against HSE06 with spin–orbit coupling, r²SCAN's mean masses were 8% off for the electrons of 12 semiconductors and 13% off for the holes of nine, which were mostly too light."}, "notes": ["The distance to the next band is the least at one k-point, among the states within 0.1 eV of the edge.", "The remaining notes are on the crystal's structure and ground state.", "The gap in r²SCAN is typically 20 to 30% too narrow, by our tests."], "values": {"electron_mass_mₑ": 0.41, "electron_density_of_states_mass_mₑ": 0.4, "effective_density_of_conduction_states_at_300_K_per_cm3": 6.4e+18, "conduction_bottom_at": "Γ", "distance_to_the_next_conduction_band_eV": 2.08, "hole_mass_mₑ": 1.5, "hole_density_of_states_mass_mₑ": 7.8, "effective_density_of_valence_states_at_300_K_per_cm3": 5.5e+20, "valence_top_at": "X", "distance_to_the_next_valence_band_eV": 0.0}, "structure": {"cell": {"a": 10.017}, "sites": [["Sr", "24d", 0, 0.25, 0.25], ["Ge", "4a", 0, 0, 0], ["O", "8c", 0.25, 0.25, 0.25], ["O", "24e", 0.1994, 0, 0]], "relaxed_in": "r²SCAN", "starting_structure": "a guess, made by putting other elements into a structure that a learned potential had relaxed, and scaling its cell"}, "ground_state": {"method": "r²SCAN", "program": "dft", "energy_above_hull_meV_per_atom": 143, "magnetic_order": "none"}, "notes_on_the_results": {"notes": ["Two bands meet at the valence top."]}, "run_times": {"this_property": ["r²SCAN single point with band energies, 2 runs (15 atoms, 4×4×4 k-mesh): 10 s (bands at 16 k-points) and 13 s (bands at 25 k-points) on 4 vCPUs (AMD EPYC).", "r²SCAN single point with band energies, 4 runs (15 atoms, 4×4×4 k-mesh): from 7 s (bands at 159 k-points) to 13 s (bands at 320 k-points) on 16 vCPUs (AMD EPYC), summing to 40 s.", "BoltzTraP2, band interpolation and Boltzmann transport (15 atoms, 7 bands, 256 irreducible k-points): 9 s on 4 vCPUs (Intel Xeon).", "Together these used 13 vCPU-minutes."]}}